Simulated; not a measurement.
{"film": "amorphous In–Zn oxide (In:Zn = 5:1)", "defect": "one added O", "series": "Added O atoms in amorphous In–Zn oxide (In:Zn = 5:1), from site to site", "method": "Plane-wave PAW DFT in our DFT code, at the one k-point (¼, ¼, ¼) and at the film's own fixed lattice. r²SCAN found the structures, with the middle of a smooth cutoff at 330 eV in the searches and then at 540 eV. HSE06, DD-PBE0 and HISS are single points at those structures, at 510 eV. DD-PBE0 has 1/ε∞ = 0.244 of exact exchange, by the film's calculated ε∞, and HISS is a double range-separated hybrid. An even number of electrons was relaxed without spin, and then tested for a lower magnetic state in r²SCAN, but in the hybrids only at a peroxide's saddles with a narrow gap. \"HSE06, relaxed\" is no single point, but has each structure converged again in HSE06. At each charge DFT relaxed starting structures about the site. Where a first round of those gave a form of the wanted sort, with an even number of electrons, a learned potential proposed more. The lowest form of that sort was taken, which needn't be the lowest in the cell. Where hops were searched, it then settled, step by step, into any lower minimum that it reaches with its charge kept, either over less than 0.2 eV or, if that minimum is no hop away, by a way no higher than its lowest hop. The film wasn't annealed about it. At −2 the added O is an oxide ion like the rest, and is taken to be the one that is left over when all O are matched to the perfect film's sites by the least movement. At 0 two O are bonded, as a peroxide. The first starts lay within about 3.5 Å of the chosen O, and were followed wherever they relaxed to. The charge −1, which has one hole within 4.2 Å of the added O, was searched from their forms. A single hole counts as trapped if two atoms have at least 0.45 of its spin in r²SCAN, by Hirshfeld's moments. r²SCAN tends to spread a hole, and to distort the film too little about it. It may find none where a hybrid would, and the hybrids' single points may bind one too weakly. That, or a missed form, would make the correlation energy U too low. So a hole was also relaxed in HSE06 directly, with the metals pushed back from one O near the defect, and the spin set there. It began from r²SCAN's lowest minimum, or from the form with no hole, and r²SCAN's starts may include its result. In \"HSE06, relaxed\", levels and comparisons between sites take the lower of the two forms, unless that hole went over 4.2 Å away. Where it's over 0.1 eV the lower, those comparisons leave out the other methods' values that involve this charge, as a film's means always do. They leave out those values in every method where HSE06's hole didn't stay at the defect, and r²SCAN's lies over 0.2 eV above one that spread or went elsewhere. A hop moves the defect by over 1.5 Å, or changes which anions are bonded to each other. It keeps its charge all the way, and in r²SCAN has a barrier back of at least 0.15 eV. Ways on which the charge leaves for a band weren't aimed at, and don't count. An oxide ion often moves by pushing on the next, so any O within 3 Å of it may make that move. But where the spare's own place moves no more than 1.5 Å, it's called a rearrangement, and isn't ranked among the ion's hops. A peroxide's paths were searched without spin, so a lower one on which its two holes part would be missed. A hop's barrier is r²SCAN's highest saddle over the start, with no zero-point energy or correction for images. Where it has several, those within 0.1 eV of that one were tested too, and some lower ones, as where its prefactor is large. So was every saddle at which a peroxide's bond is over 1.6 Å long, or shared with a third O, as the hybrids raise those. Its rate adds the waiting time over any of them that lengthens the wait by a quarter or more in some method. An untested one may still be the slowest. A rate is along that one way, and counts no time in any minimum but the start. A hop's end may fall further. A single hop may be undone, so these aren't the activation energies of diffusion. Climbing-image nudged elastic bands (NEBs) ran towards the likeliest neighbouring minima. A saddle was sought at each hump, and any that converged was relaxed down both sides, until saddles, or NEBs with no hump, joined the two ends, or a few rounds had run. The lowest hops found are given, with each sort of end in turn. Rates are from harmonic transition-state theory with quantum modes and no thermal expansion, times Skodje and Truhlar's tunnelling factor for a parabolic barrier. A prefactor is one saddle's rate divided by exp(−barrier/kT), so it includes the zero-point energy, which the barrier leaves out. Every method's rate has r²SCAN's prefactor, in which any other mode within 15 cm⁻¹ of zero counts as 15. The modes are the whole cell's, at the lower cutoff. Structures and charges are r²SCAN's. A way that was still unjoined after a few rounds of NEBs was dropped, unless those put it under every joined hop, in which case more were run. In, Ga and Zn count as bonded to O, F or N within 2.65, 2.35 and 2.5 Å, and to Cl within 0.35 more. Two anions are bonded within 2.1 Å, or 2.3 with Cl. A metal's count of O leaves out an added O₂. Its bond to O is broken or made if it passes that length by 0.15 Å on both sides.", "film's_making": "The film is modelled by 7 cubic, periodic and stoichiometric cells of 174 atoms, with no surface and no hydrogen of their own. A learned potential cooled each from a melt, at 30 K/ps from 1,900 to 700 K, at no pressure. Most compositions were cooled more slowly, but those like this one then tend to crystallise. 1 more of this film's cells was dropped for beginning to crystallise. r²SCAN relaxed the cells to zero pressure, though a cube keeps a shear stress of about 1 GPa, and aged them: it put a vacancy (neutral, and +2) or a proton at each O, or a hydride beside each metal atom, relaxed, undid that and relaxed again, and kept any form that was over 0.04 eV lower with no O–O or metal–metal bond. A wider search can still find lower ones. A sputtered or ALD film isn't made so, and its structure may differ.", "known_errors": "At 14 sites of seven such defects in two compositions, r²SCAN's search was repeated with about twice the starts and paths. Two, of F and Cl in an O's place, found lower starts and hadn't ended. Of the others' 14 lowest barriers, eight stayed within 0.05 eV, and six fell, by 3 to 23%, so a lower hop is often missed. Converged again in cells four times as large, in r²SCAN at the lower cutoff, 13 barriers moved by 0.06 eV (root mean square; 4% of their mean), and one of them by about 20%. Another, which moves 26 atoms, didn't converge there. At the same structures, 94 r²SCAN barriers, none of them O₂'s, differed in VASP by 0.05 eV (root mean square; 4% of their mean), and the oxide ion's by 9%. Against the RPA at the same structures, 131 barriers of F, Cl, N₂ and the oxide ion differed by 8% in r²SCAN, 4% in HSE06, 5% in DD-PBE0 and 14% in HISS (root mean squares, over their mean of 1.3 eV). But 31 of a peroxide were on average 5% under the RPA's in r²SCAN, and 28% over it in HSE06, 33% in DD-PBE0 and 55% in HISS. These defects' prefactors weren't tested, and nor was the harmonic approximation.", "lab_check": "We know of no measured barrier or rate that is surely this defect's, so these values are unchecked.", "cell": {"atoms": "In60 Zn12 O102", "side_Å": 13.24, "film's_density_g/cm³": 6.63}, "site": "cell 3, site 164, an O that was chosen at random, apart from its cell's others", "charges": [{"charge": "−2", "start": {"it_is": "an oxide ion", "its_anions": [{"atom": "O", "its_metals_(and_how_many_O_each_has)": "In at 2.01 Å (4 O), In at 2.09 Å (6 O), In at 2.09 Å (5 O)", "Bader_charge_e": -1.25}]}, "other_charges'_lowest_forms,_with_electrons_at_the_conduction_edge": {"0": {"away_Å": 3.6, "over_this_start,_with_that_move_but_no_barrier_eV": {"r²SCAN": 0.77, "HSE06": 1.06, "DD-PBE0": 1.62, "HISS": 1.91, "HSE06, relaxed": 1.18}}, "−1": {"away_Å": 0.4, "over_this_start,_with_that_move_but_no_barrier_eV": {"r²SCAN": 0.61, "HSE06": 0.96, "DD-PBE0": 1.23, "HISS": 1.48, "HSE06, relaxed": 0.99}}}, "search": "106 relaxations at neighbouring places, 66 NEBs and 64 saddles, some of which may be the same", "hops": [{"hop": "the spare oxide ion moves on", "the_spare's_place_moves,_whichever_O_takes_it,_by_Å": 3.65, "saddles_on_the_way": 3, "film's_change": {"furthest_move": "Zn by 1.60 Å", "move_over_0.5_Å": "1 Zn, 7 O and 6 In", "bonds_broken": "8 In–O and 1 Zn–O", "bonds_made": "8 In–O and 3 Zn–O"}, "saddle": {"its_unstable_mode_moves_most": "O", "moving_O's_metals": "In at 2.03 Å (6 O), In at 2.05 Å (5 O), In at 2.10 Å (5 O)", "atoms_within_3.5_Å_of_the_moving_O_xyz": "O 0.00 0.00 0.00; In -1.06 -0.73 1.56; In 1.71 0.70 -0.88; In -1.35 1.46 -0.67; O -2.65 -0.07 0.00; O 0.46 2.38 -1.09; O 0.97 -1.57 2.21; O 2.93 -0.87 -0.21; O -0.31 0.68 2.99; O -1.49 -2.76 0.84; O -1.54 -1.47 -2.57; O 1.55 0.86 -2.94; In -2.61 -2.11 -0.98", "imaginary_wavenumber_cm⁻¹": 65}, "end": {"it_is": "an oxide ion", "its_anions": [{"atom": "O", "its_metals_(and_how_many_O_each_has)": "In at 2.14 Å (5 O), In at 2.15 Å (5 O), In at 2.16 Å (6 O), In at 2.25 Å (6 O)", "Bader_charge_e": -1.29}]}, "end_over_the_start_eV": {"r²SCAN": -0.09, "HSE06": -0.1, "DD-PBE0": -0.1, "HISS": -0.07, "HSE06, relaxed": -0.14}, "barrier_eV": {"r²SCAN": 0.49, "HSE06": 0.39, "DD-PBE0": 0.4, "HISS": 0.33, "HSE06, relaxed": 0.39}, "barrier's_range_across_methods": {"eV": 0.16, "percent_of_their_mean": 40}, "zero-point_change_eV": 0.02, "other_saddles_that_slow_it": [{"over_r²SCAN's_highest_eV": {"r²SCAN": -0.03, "HSE06": -0.02, "DD-PBE0": -0.02, "HISS": 0.03}, "imaginary_wavenumber_cm⁻¹": 98, "zero-point_change_eV": 0.02, "prefactor_THz": {"100 °C": 0.35, "250 °C": 0.39, "400 °C": 0.4}}], "rates": {"100 °C": {"prefactor_THz": 0.19, "log10_of_the_rate_per_second": {"r²SCAN": 4.6, "HSE06": 5.9, "DD-PBE0": 5.8, "HISS": 6.5, "HSE06, relaxed": 5.9}, "range_in_decades": 1.9}, "250 °C": {"prefactor_THz": 0.22, "log10_of_the_rate_per_second": {"r²SCAN": 6.5, "HSE06": 7.5, "DD-PBE0": 7.4, "HISS": 7.9, "HSE06, relaxed": 7.4}, "range_in_decades": 1.3}, "400 °C": {"prefactor_THz": 0.23, "log10_of_the_rate_per_second": {"r²SCAN": 7.6, "HSE06": 8.3, "DD-PBE0": 8.2, "HISS": 8.6, "HSE06, relaxed": 8.3}, "range_in_decades": 1.0}}, "notes": ["Its rates count the other saddle given too, while the barrier and the prefactor beside them are those of r²SCAN's highest alone. A height over it is from single points at both saddles, as the search left them, with spin tested only at a narrow gap. Relaxed HSE06 takes HSE06's.", "Much of the cell rearranges on the way, so its barrier and prefactor may depend strongly on the cell's size."]}, {"hop": "the spare oxide ion moves on", "the_spare's_place_moves,_whichever_O_takes_it,_by_Å": 3.09, "saddles_on_the_way": 4, "film's_change": {"furthest_move": "O by 1.75 Å", "move_over_0.5_Å": "5 O, 1 Zn and 3 In", "bonds_broken": "3 In–O and 1 Zn–O", "bonds_made": "4 In–O and 1 Zn–O"}, "saddle": {"its_unstable_mode_moves_most": "O", "moving_O's_metals": "In at 2.12 Å (5 O), In at 2.27 Å (6 O), In at 2.27 Å (6 O)", "atoms_within_3.5_Å_of_the_moving_O_xyz": "O 0.00 0.00 0.00; In 1.96 -0.18 -0.79; In -1.10 0.30 -1.96; In -1.91 0.21 1.22; Zn 0.36 2.35 1.36; O 0.90 0.23 -2.63; In -0.58 -2.73 0.59; O -2.68 0.75 -0.69; O -1.19 -1.57 2.21; O -1.48 2.25 1.69; O -2.56 -2.09 -0.02; O 1.53 -2.71 1.50; O 3.38 -0.20 0.83", "imaginary_wavenumber_cm⁻¹": 105}, "end": {"it_is": "an oxide ion", "its_anions": [{"atom": "O", "its_metals_(and_how_many_O_each_has)": "Zn at 2.06 Å (4 O), In at 2.08 Å (6 O), In at 2.11 Å (5 O)", "Bader_charge_e": -1.27}]}, "end_over_the_start_eV": {"r²SCAN": 0.5, "HSE06": 0.65, "DD-PBE0": 0.64, "HISS": 0.78}, "barrier_eV": {"r²SCAN": 0.76, "HSE06": 0.74, "DD-PBE0": 0.75, "HSE06, relaxed": 0.74}, "barrier's_range_across_methods": {"eV": 0.03, "percent_of_their_mean": 4}, "zero-point_change_eV": -0.01, "other_saddles_that_slow_it": [{"over_r²SCAN's_highest_eV": {"r²SCAN": 0.0, "HSE06": 0.01, "DD-PBE0": 0.0, "HISS": -0.01}, "imaginary_wavenumber_cm⁻¹": 34, "zero-point_change_eV": 0.0, "prefactor_THz": {"100 °C": 1.8, "250 °C": 1.9, "400 °C": 1.9}}, {"over_r²SCAN's_highest_eV": {"r²SCAN": -0.05, "HSE06": 0.07, "DD-PBE0": 0.07, "HISS": 0.18}, "imaginary_wavenumber_cm⁻¹": 48, "zero-point_change_eV": -0.04, "prefactor_THz": {"100 °C": 4.0, "250 °C": 3.3, "400 °C": 3.1}}], "rates": {"100 °C": {"prefactor_THz": 4.7, "log10_of_the_rate_per_second": {"r²SCAN": 1.8, "HSE06": 1.5, "DD-PBE0": 1.5, "HISS": 0.0, "HSE06, relaxed": 1.5}, "range_in_decades": 1.8}, "250 °C": {"prefactor_THz": 4.7, "log10_of_the_rate_per_second": {"r²SCAN": 4.7, "HSE06": 4.5, "DD-PBE0": 4.5, "HISS": 3.5, "HSE06, relaxed": 4.5}, "range_in_decades": 1.2}, "400 °C": {"prefactor_THz": 4.8, "log10_of_the_rate_per_second": {"r²SCAN": 6.4, "HSE06": 6.2, "DD-PBE0": 6.2, "HISS": 5.5, "HSE06, relaxed": 6.2}, "range_in_decades": 0.9}}, "notes": ["At the end, relaxing in HSE06 led to another structure, with a move of 1.7 Å, so that has no value.", "Its rates count the other saddles given too, while the barrier and the prefactor beside them are those of r²SCAN's highest alone. A height over it is from single points at both saddles, as the search left them, with spin tested only at a narrow gap. Relaxed HSE06 takes HSE06's."]}], "barriers_of_the_other_hops_that_were_found,_in_r²SCAN_at_the_lower_cutoff_eV": [0.77, 0.98, 1.07, 1.36, 1.53, 1.71, 1.81, 1.97, 2.26], "notes": ["While its hops were searched, it settled 0.58 eV under the first search's lowest form, in r²SCAN, and they start from there.", "r²SCAN's search also met a minimum 1.00 eV under the start, with the defect 3.4 Å away and 11 of the atoms moved by over 0.5 Å."]}, {"charge": "0", "start": {"it_is": "a peroxide ion", "bonds": ["O–O at 1.469 Å"], "its_anions": [{"atom": "O", "its_metals_(and_how_many_O_each_has)": "In at 2.19 Å (6 O), In at 2.20 Å (6 O), In at 2.64 Å (6 O)", "Bader_charge_e": -0.73}, {"atom": "O", "its_metals_(and_how_many_O_each_has)": "In at 2.13 Å (5 O), In at 2.29 Å (6 O)", "Bader_charge_e": -0.67}]}, "other_charges'_lowest_forms,_with_electrons_at_the_conduction_edge": {"−1": {"away_Å": 3.5, "over_this_start,_with_that_move_but_no_barrier_eV": {"r²SCAN": -0.16, "HSE06": -0.1, "DD-PBE0": -0.38, "HISS": -0.43, "HSE06, relaxed": -0.18}}, "−2": {"away_Å": 3.6, "over_this_start,_with_that_move_but_no_barrier_eV": {"r²SCAN": -0.77, "HSE06": -1.06, "DD-PBE0": -1.62, "HISS": -1.91, "HSE06, relaxed": -1.18}}}, "search": "36 relaxations at neighbouring places, 25 NEBs and 28 saddles, some of which may be the same", "hops": [{"hop": "the O–O bond passes to another pair of O", "saddles_on_the_way": 3, "film's_change": {"furthest_move": "O by 1.87 Å", "move_over_0.5_Å": "9 O and 4 In", "bonds_broken": "9 In–O", "bonds_made": "9 In–O and 1 Zn–O"}, "saddle": {"its_unstable_mode_moves_most": "O", "bonds": ["O–O at 1.936 Å", "O–O at 1.915 Å"], "its_anions": [{"atom": "O", "its_metals_(and_how_many_O_each_has)": "In at 2.11 Å (6 O), In at 2.24 Å (6 O), In at 2.26 Å (6 O), In at 2.34 Å (6 O)", "Bader_charge_e": -1.06}, {"atom": "O", "its_metals_(and_how_many_O_each_has)": "In at 2.11 Å (5 O), In at 2.17 Å (6 O), In at 2.20 Å (6 O)", "Bader_charge_e": -1.02}, {"atom": "O", "its_metals_(and_how_many_O_each_has)": "In at 2.29 Å (6 O), In at 2.51 Å (6 O)", "Bader_charge_e": -0.69}], "moving_O's_metals": "In at 2.29 Å (6 O), In at 2.51 Å (6 O)", "atoms_within_3.5_Å_of_the_moving_O_xyz": "O 0.00 0.00 0.00; O -1.24 1.19 -0.84; O 1.20 -1.36 0.66; In -0.19 -0.37 2.26; In -0.70 -0.21 -2.40; In -2.65 -0.12 0.02; In 2.28 -0.91 -1.09; In -0.35 -2.78 -0.18; O -1.88 -1.65 -1.32; O -2.00 0.75 2.00; O 1.37 0.26 -2.61; O -1.13 -2.23 1.74; O 3.05 0.80 -0.05; In -0.70 3.26 -0.33; O 1.24 3.03 -0.96; O 0.44 2.96 1.74", "imaginary_wavenumber_cm⁻¹": 288}, "end": {"it_is": "a peroxide ion", "bonds": ["O–O at 1.544 Å"], "its_anions": [{"atom": "O", "its_metals_(and_how_many_O_each_has)": "In at 2.18 Å (6 O), In at 2.25 Å (6 O), In at 2.25 Å (6 O)", "Bader_charge_e": -0.79}, {"atom": "O", "its_metals_(and_how_many_O_each_has)": "In at 2.41 Å (6 O), In at 2.42 Å (6 O), In at 2.53 Å (6 O)", "Bader_charge_e": -0.69}]}, "end_over_the_start_eV": {"r²SCAN": 0.68, "HSE06": 0.82, "DD-PBE0": 0.82, "HISS": 1.03, "HSE06, relaxed": 0.79}, "barrier_eV": {"r²SCAN": 0.97, "HSE06": 1.4, "DD-PBE0": 1.4, "HISS": 1.83, "HSE06, relaxed": 1.37}, "barrier's_range_across_methods": {"eV": 0.86, "percent_of_their_mean": 62}, "zero-point_change_eV": -0.05, "rates": {"100 °C": {"prefactor_THz": 48.0, "log10_of_the_rate_per_second": {"r²SCAN": 0.6, "HSE06": -5.2, "DD-PBE0": -5.2, "HISS": -11.0, "HSE06, relaxed": -4.8}, "range_in_decades": 11.6}, "250 °C": {"prefactor_THz": 39.0, "log10_of_the_rate_per_second": {"r²SCAN": 4.3, "HSE06": 0.1, "DD-PBE0": 0.1, "HISS": -4.0, "HSE06, relaxed": 0.4}, "range_in_decades": 8.3}, "400 °C": {"prefactor_THz": 35.0, "log10_of_the_rate_per_second": {"r²SCAN": 6.3, "HSE06": 3.1, "DD-PBE0": 3.1, "HISS": -0.1, "HSE06, relaxed": 3.3}, "range_in_decades": 6.4}}, "notes": ["Much of the cell rearranges on the way, so its barrier and prefactor may depend strongly on the cell's size."]}], "barriers_of_the_other_hops_that_were_found,_in_r²SCAN_at_the_lower_cutoff_eV": [1.22, 1.46, 1.68, 2.02], "notes": ["r²SCAN's search also met a minimum 0.49 eV under the start, with the defect 3.4 Å away and 13 of the atoms moved by over 0.5 Å. That may be a gain of the film's own.", "In r²SCAN, HSE06, DD-PBE0, HISS and relaxed HSE06, another charge's lowest form lies under the top of every hop that was found, so it may sooner change its charge in a film that has free electrons. Doing so in place may take more."]}], "note_on_the_runs": "A run of rough relaxations has up to four, with the time of all and the steps of the longest.", "run_times": ["rough r²SCAN relaxations of a search, in our DFT code, 39 runs (175 atoms): 255 to 1,905 s each on 4 vCPUs (AMD EPYC, AMD EPYC 9755, Intel Xeon).", "rough r²SCAN bands, with their saddles and descents, in our DFT code, 91 runs (175 atoms): 232 to 5,433 s each on 4 vCPUs (AMD EPYC, AMD EPYC 9755, Intel Xeon).", "r²SCAN saddle search and single point, in our DFT code, 3 runs (175 atoms): 445 to 686 s each on 8 vCPUs (Intel Xeon).", "single points in HSE06, DD-PBE0, HISS, with the search for lower states, in our DFT code, 6 runs (175 atoms): 40 to 48 s each on one H100.", "HSE06 saddle search and single point, in our DFT code, 3 runs (175 atoms): 30 to 38 s each on one H100.", "r²SCAN relaxation and single point, in our DFT code, 3 runs (175 atoms): 186 to 433 s each on 8 vCPUs (AMD EPYC, Intel Xeon).", "HSE06 relaxation and single point, in our DFT code, 3 runs (175 atoms): 24 to 28 s each on one H100.", "the whole cell's rough r²SCAN force constants, by finite differences, in our DFT code, 9 runs (175 atoms): 180 to 267 s each on one H100.", "single points in r²SCAN, HSE06, DD-PBE0, HISS, with the search for lower states, in our DFT code, 6 runs (175 atoms): 41 to 59 s each on one H100."]}